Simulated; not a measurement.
{"series": "Reactions of MoO2Br2 in the gas: exchange at Mo–Br", "what_changes": "the other molecule", "about": "These values are gathered from the members' own records, and the series may have further members that aren't given here. A pair of members is compared in the methods that have both. The methods disagree on it if two put it in opposite orders, each by more than any stated margin, and it's otherwise too close to tell if one is within that margin. Signs are counted likewise. A percentage is null where the mean size is within the margin. Agreement between methods doesn't show that they're right.", "quantities": [{"quantity": "the reaction's enthalpy at 298 K, in kJ/mol", "methods_and_checks": ["Single points in def2-TZVPD in PySCF, on ωB97X-D3(BJ) structures (or in a few cases ωB97X-V's) that the learned potential OrbMol-v2 proposed, with harmonic thermal terms. Each is one reaction of free molecules in the gas, which was listed by rule, and the pair may react faster in another way. Against measurements on small molecules, ωB97M-V missed three of our five marks. Its reaction enthalpies are off by 7 kJ/mol on average (8%) in 27 cases with no transition metal, which passed, and by 20 (24%) in 14 with one, which missed. Its 16 rates of abstraction are off threefold on average, which passed. Its 12 other rates are off twentyfold, and their changes between like cases by 106%, which missed. The worst are its only two of transition metals: Ti(NMe2)4 with NH3 is ten million times too slow, for no known reason, and Fe(CO)4 with H2, which changes spin, 20,000 times too fast. Its 20 activation energies are off by 7 kJ/mol (42%), which missed. In that order CCSD(T), which lacks that Ti case, is off by 6%, 16%, elevenfold, eightfold and 21%. Four more cases have no calculated rate. Nearly all the rates are of silanes and germanes, and none is of Mo, W, Ru, Rh or Ir, nor of an exchange between centres, a silylation, an addition to an oxo or a transfer of O."], "members": [{"member": "MoO2Br2 + (CH3)2NNH2 → MoO2(CH3N(CH3)NH)Br + HBr", "ωB97M-V": -4.9, "PW6B95-D3(BJ)": 2.7, "PBE0-D3(BJ)": 1.1, "r²SCAN-D4": 3.7}, {"member": "MoO2Br2 + (CH3)3CNH2 → MoO2((CH3)3CNH)Br + HBr", "ωB97M-V": 16.7, "PW6B95-D3(BJ)": 20.8, "PBE0-D3(BJ)": 19.5, "r²SCAN-D4": 21.7}, {"member": "MoO2Br2 + Al(C2H5)3 → MoO2(C2H5)Br + Al(C2H5)2Br", "note": "Its own record has doubts.", "ωB97M-V": -64.9, "PW6B95-D3(BJ)": -59.8, "PBE0-D3(BJ)": -61.1, "r²SCAN-D4": -57.1}, {"member": "MoO2Br2 + Al(CH3)2Cl → MoO2BrCl + Al(CH3)2Br", "ωB97M-V": 5.1, "PW6B95-D3(BJ)": 6.7, "PBE0-D3(BJ)": 5.2, "r²SCAN-D4": 5.5}, {"member": "MoO2Br2 + Al(CH3)3 → MoO2(CH3)Br + Al(CH3)2Br", "note": "Its own record has doubts.", "ωB97M-V": -50.5, "PW6B95-D3(BJ)": -43.5, "PBE0-D3(BJ)": -45.2, "r²SCAN-D4": -41.4}, {"member": "MoO2Br2 + Al(N(CH3)2)3 → MoO2(N(CH3)2)Br + Al(N(CH3)2)2Br", "note": "Its own record has doubts.", "ωB97M-V": -68.9, "PW6B95-D3(BJ)": -66.0, "PBE0-D3(BJ)": -71.4, "r²SCAN-D4": -68.1}, {"member": "MoO2Br2 + AlCl3 → MoO2BrCl + AlBrCl2", "ωB97M-V": 5.6, "PW6B95-D3(BJ)": 6.8, "PBE0-D3(BJ)": 5.6, "r²SCAN-D4": 6.0}, {"member": "MoO2Br2 + AlH(CH3)2 → MoH(O)2Br + Al(CH3)2Br", "ωB97M-V": -45.8, "PW6B95-D3(BJ)": -34.3, "PBE0-D3(BJ)": -35.1, "r²SCAN-D4": -29.7}, {"member": "MoO2Br2 + AlH3 → MoH(O)2Br + AlH2Br", "note": "Its own record has doubts.", "ωB97M-V": -35.9, "PW6B95-D3(BJ)": -25.0, "PBE0-D3(BJ)": -25.2, "r²SCAN-D4": -20.4}, {"member": "MoO2Br2 + AlI3 → MoO2BrI + AlBrI2", "ωB97M-V": -5.0, "PW6B95-D3(BJ)": -5.7, "PBE0-D3(BJ)": -4.5, "r²SCAN-D4": -5.6}, {"member": "MoO2Br2 + BCl3 → MoO2BrCl + BBrCl2", "ωB97M-V": 16.1, "PW6B95-D3(BJ)": 17.5, "PBE0-D3(BJ)": 16.5, "r²SCAN-D4": 15.6}, {"member": "MoO2Br2 + BH3 → MoH(O)2Br + BH2Br", "ωB97M-V": 37.4, "PW6B95-D3(BJ)": 45.9, "PBE0-D3(BJ)": 44.3, "r²SCAN-D4": 51.6}, {"member": "MoO2Br2 + CH3C(O)OH → MoO2(CH3C(O)O)Br + HBr", "ωB97M-V": 8.5, "PW6B95-D3(BJ)": 17.7, "PBE0-D3(BJ)": 20.6, "r²SCAN-D4": 12.1}, {"member": "MoO2Br2 + CH3CH(CH3)OH → MoO2(CH3CH(CH3)O)Br + HBr", "ωB97M-V": -2.7, "PW6B95-D3(BJ)": 2.4, "PBE0-D3(BJ)": 3.4, "r²SCAN-D4": -2.3}, {"member": "MoO2Br2 + CH3CH2OH → MoO2(CH3CH2O)Br + HBr", "ωB97M-V": 1.7, "PW6B95-D3(BJ)": 7.6, "PBE0-D3(BJ)": 8.0, "r²SCAN-D4": 1.6}, {"member": "MoO2Br2 + CH3OH → MoO2(CH3O)Br + HBr", "ωB97M-V": 5.7, "PW6B95-D3(BJ)": 12.0, "PBE0-D3(BJ)": 12.5, "r²SCAN-D4": 5.5}, {"member": "MoO2Br2 + CH3SH → MoO2(CH3S)Br + HBr", "ωB97M-V": 24.2, "PW6B95-D3(BJ)": 22.5, "PBE0-D3(BJ)": 20.1, "r²SCAN-D4": 20.7}, {"member": "MoO2Br2 + Ga(CH3)3 → MoO2(CH3)Br + Ga(CH3)2Br", "note": "Its own record has doubts.", "ωB97M-V": -38.2, "PW6B95-D3(BJ)": -33.2, "PBE0-D3(BJ)": -34.3, "r²SCAN-D4": -30.4}, {"member": "MoO2Br2 + GeH4 → MoH(O)2Br + GeH3Br", "ωB97M-V": 52.3, "PW6B95-D3(BJ)": 62.6, "PBE0-D3(BJ)": 62.5, "r²SCAN-D4": 72.0}, {"member": "MoO2Br2 + H2O2 → MoO2(OOH)Br + HBr", "ωB97M-V": 15.0, "PW6B95-D3(BJ)": 21.9, "PBE0-D3(BJ)": 23.5, "r²SCAN-D4": 8.1}, {"member": "MoO2Br2 + HCOOH → MoO2(HCOO)Br + HBr", "ωB97M-V": 23.5, "PW6B95-D3(BJ)": 33.1, "PBE0-D3(BJ)": 36.4, "r²SCAN-D4": 27.5}, {"member": "MoO2Br2 + HCl → MoO2BrCl + HBr", "ωB97M-V": 3.7, "PW6B95-D3(BJ)": 5.8, "PBE0-D3(BJ)": 5.7, "r²SCAN-D4": 3.6}, {"member": "MoO2Br2 + HI → MoO2BrI + HBr", "ωB97M-V": 5.8, "PW6B95-D3(BJ)": 2.4, "PBE0-D3(BJ)": 2.2, "r²SCAN-D4": 4.6}, {"member": "MoO2Br2 + HN(CH3)2 → MoO2(N(CH3)2)Br + HBr", "ωB97M-V": 10.9, "PW6B95-D3(BJ)": 15.6, "PBE0-D3(BJ)": 13.1, "r²SCAN-D4": 12.6}, {"member": "MoO2Br2 + In(CH3)3 → MoO2(CH3)Br + In(CH3)2Br", "note": "Its own record has doubts.", "ωB97M-V": -56.4, "PW6B95-D3(BJ)": -52.4, "PBE0-D3(BJ)": -53.4, "r²SCAN-D4": -51.1}, {"member": "MoO2Br2 + N2H4 → MoO2(NH2NH)Br + HBr", "ωB97M-V": 14.0, "PW6B95-D3(BJ)": 20.1, "PBE0-D3(BJ)": 19.2, "r²SCAN-D4": 17.4}, {"member": "MoO2Br2 + PH3 → MoO2(PH2)Br + HBr", "ωB97M-V": 81.1, "PW6B95-D3(BJ)": 83.9, "PBE0-D3(BJ)": 79.7, "r²SCAN-D4": 86.8}, {"member": "MoO2Br2 + Si2Cl6 → MoO2(SiCl3)Br + SiBrCl3", "note": "Its own record has doubts.", "ωB97M-V": 28.9, "PW6B95-D3(BJ)": 38.2, "PBE0-D3(BJ)": 41.2, "r²SCAN-D4": 48.4}, {"member": "MoO2Br2 + Si2H6 → MoH(O)2Br + SiH3SiH2Br", "ωB97M-V": 40.6, "PW6B95-D3(BJ)": 52.2, "PBE0-D3(BJ)": 51.2, "r²SCAN-D4": 60.1}, {"member": "MoO2Br2 + Si2H6 → MoO2(SiH3)Br + SiH3Br", "note": "Its own record has doubts.", "ωB97M-V": 21.0, "PW6B95-D3(BJ)": 32.1, "PBE0-D3(BJ)": 35.2, "r²SCAN-D4": 44.2}, {"member": "MoO2Br2 + SiCl(CH3)3 → MoO2BrCl + SiBr(CH3)3", "ωB97M-V": 7.8, "PW6B95-D3(BJ)": 9.4, "PBE0-D3(BJ)": 7.7, "r²SCAN-D4": 8.2}, {"member": "MoO2Br2 + SiCl4 → MoO2BrCl + SiBrCl3", "ωB97M-V": 11.4, "PW6B95-D3(BJ)": 12.2, "PBE0-D3(BJ)": 11.1, "r²SCAN-D4": 11.6}, {"member": "MoO2Br2 + SiH(CH3)3 → MoH(O)2Br + SiBr(CH3)3", "ωB97M-V": 13.4, "PW6B95-D3(BJ)": 27.3, "PBE0-D3(BJ)": 24.9, "r²SCAN-D4": 33.0}, {"member": "MoO2Br2 + SiH2Cl2 → MoH(O)2Br + SiHBrCl2", "ωB97M-V": 37.7, "PW6B95-D3(BJ)": 49.7, "PBE0-D3(BJ)": 48.4, "r²SCAN-D4": 55.6}, {"member": "MoO2Br2 + SiH2Cl2 → MoO2(SiHCl2)Br + HBr", "note": "Its own record has doubts.", "ωB97M-V": 114.9, "PW6B95-D3(BJ)": 118.3, "PBE0-D3(BJ)": 114.3, "r²SCAN-D4": 129.2}, {"member": "MoO2Br2 + SiH2Cl2 → MoO2BrCl + SiH2BrCl", "ωB97M-V": 9.5, "PW6B95-D3(BJ)": 10.7, "PBE0-D3(BJ)": 9.3, "r²SCAN-D4": 9.4}, {"member": "MoO2Br2 + SiH2I2 → MoO2BrI + SiH2BrI", "ωB97M-V": -5.3, "PW6B95-D3(BJ)": -6.3, "PBE0-D3(BJ)": -4.8, "r²SCAN-D4": -5.1}, {"member": "MoO2Br2 + SiH3N(CH3)2 → MoO2(N(CH3)2)Br + SiH3Br", "ωB97M-V": -25.4, "PW6B95-D3(BJ)": -23.8, "PBE0-D3(BJ)": -27.7, "r²SCAN-D4": -26.4}, {"member": "MoO2Br2 + SiH4 → MoO2(SiH3)Br + HBr", "note": "Its own record has doubts.", "ωB97M-V": 110.5, "PW6B95-D3(BJ)": 116.3, "PBE0-D3(BJ)": 111.8, "r²SCAN-D4": 126.4}, {"member": "MoO2Br2 + SiHCl3 → MoO2(SiCl3)Br + HBr", "note": "Its own record has doubts.", "ωB97M-V": 116.3, "PW6B95-D3(BJ)": 118.9, "PBE0-D3(BJ)": 114.8, "r²SCAN-D4": 129.7}, {"member": "MoO2Br2 + TiCl4 → MoO2BrCl + TiBrCl3", "note": "Its own record has doubts.", "ωB97M-V": 5.1, "PW6B95-D3(BJ)": 4.4, "PBE0-D3(BJ)": 4.4, "r²SCAN-D4": 3.7}, {"member": "MoO2Br2 + Zn(C2H5)2 → MoO2(C2H5)Br + Zn(C2H5)Br", "ωB97M-V": -66.3, "PW6B95-D3(BJ)": -61.6, "PBE0-D3(BJ)": -62.6, "r²SCAN-D4": -56.1}], "agreement": {"margin": 4.0, "all methods": {"on_each_member's_sign": {"agree": 36, "disagree": 0, "too_close_to_tell": 6}, "on_each_pair's_order": {"agree": 735, "disagree": 8, "too_close_to_tell": 118}}, "PW6B95-D3(BJ) against ωB97M-V": {"on_each_member's_sign": {"agree": 37, "disagree": 0, "too_close_to_tell": 5}, "on_each_pair's_order": {"agree": 759, "disagree": 2, "too_close_to_tell": 100}, "mean_difference": 5.05, "mean_absolute_difference_as_percent_of_the_mean_size": 17.3, "mean_absolute_difference_in_changes_between_members_as_percent_of_their_mean_size": 10.5}, "PBE0-D3(BJ) against ωB97M-V": {"on_each_member's_sign": {"agree": 37, "disagree": 0, "too_close_to_tell": 5}, "on_each_pair's_order": {"agree": 753, "disagree": 3, "too_close_to_tell": 105}, "mean_difference": 4.14, "mean_absolute_difference_as_percent_of_the_mean_size": 15.9, "mean_absolute_difference_in_changes_between_members_as_percent_of_their_mean_size": 12.7}, "r²SCAN-D4 against ωB97M-V": {"on_each_member's_sign": {"agree": 37, "disagree": 0, "too_close_to_tell": 5}, "on_each_pair's_order": {"agree": 753, "disagree": 4, "too_close_to_tell": 104}, "mean_difference": 6.39, "mean_absolute_difference_as_percent_of_the_mean_size": 22.8, "mean_absolute_difference_in_changes_between_members_as_percent_of_their_mean_size": 19.1}}}, {"quantity": "the enthalpy of the fastest path's highest saddle over the free reactants at 298 K, in kJ/mol", "methods_and_checks": ["Single points in def2-TZVPD in PySCF, on ωB97X-D3(BJ) structures (or in a few cases ωB97X-V's) that the learned potential OrbMol-v2 proposed, with harmonic thermal terms. Each is one reaction of free molecules in the gas, which was listed by rule, and the pair may react faster in another way. Against measurements on small molecules, ωB97M-V missed three of our five marks. Its reaction enthalpies are off by 7 kJ/mol on average (8%) in 27 cases with no transition metal, which passed, and by 20 (24%) in 14 with one, which missed. Its 16 rates of abstraction are off threefold on average, which passed. Its 12 other rates are off twentyfold, and their changes between like cases by 106%, which missed. The worst are its only two of transition metals: Ti(NMe2)4 with NH3 is ten million times too slow, for no known reason, and Fe(CO)4 with H2, which changes spin, 20,000 times too fast. Its 20 activation energies are off by 7 kJ/mol (42%), which missed. In that order CCSD(T), which lacks that Ti case, is off by 6%, 16%, elevenfold, eightfold and 21%. Four more cases have no calculated rate. Nearly all the rates are of silanes and germanes, and none is of Mo, W, Ru, Rh or Ir, nor of an exchange between centres, a silylation, an addition to an oxo or a transfer of O."], "members": [{"member": "MoO2Br2 + (CH3)2NNH2 → MoO2(CH3N(CH3)NH)Br + HBr", "ωB97M-V": 5.5, "PW6B95-D3(BJ)": 10.2, "PBE0-D3(BJ)": -1.9, "r²SCAN-D4": -1.6}, {"member": "MoO2Br2 + (CH3)3CNH2 → MoO2((CH3)3CNH)Br + HBr", "ωB97M-V": 37.3, "PW6B95-D3(BJ)": 37.9, "PBE0-D3(BJ)": 25.0, "r²SCAN-D4": 24.6}, {"member": "MoO2Br2 + Al(C2H5)3 → MoO2(C2H5)Br + Al(C2H5)2Br", "note": "Its own record has doubts.", "ωB97M-V": -37.3, "PW6B95-D3(BJ)": -51.7, "PBE0-D3(BJ)": -45.8, "r²SCAN-D4": -50.9}, {"member": "MoO2Br2 + Al(CH3)3 → MoO2(CH3)Br + Al(CH3)2Br", "note": "Its own record has doubts.", "ωB97M-V": -33.2, "PW6B95-D3(BJ)": -43.8, "PBE0-D3(BJ)": -39.8, "r²SCAN-D4": -45.8}, {"member": "MoO2Br2 + AlH3 → MoH(O)2Br + AlH2Br", "note": "Its own record has doubts.", "ωB97M-V": -75.7, "PW6B95-D3(BJ)": -75.9, "PBE0-D3(BJ)": -74.1, "r²SCAN-D4": -65.9}, {"member": "MoO2Br2 + BCl3 → MoO2BrCl + BBrCl2", "ωB97M-V": 46.9, "PW6B95-D3(BJ)": 48.8, "PBE0-D3(BJ)": 44.9, "r²SCAN-D4": 51.3}, {"member": "MoO2Br2 + CH3C(O)OH → MoO2(CH3C(O)O)Br + HBr", "ωB97M-V": 26.6, "PW6B95-D3(BJ)": 31.7, "PBE0-D3(BJ)": 28.6, "r²SCAN-D4": 22.8}, {"member": "MoO2Br2 + CH3CH(CH3)OH → MoO2(CH3CH(CH3)O)Br + HBr", "ωB97M-V": 22.6, "PW6B95-D3(BJ)": 27.4, "PBE0-D3(BJ)": 18.8, "r²SCAN-D4": 11.1}, {"member": "MoO2Br2 + CH3CH2OH → MoO2(CH3CH2O)Br + HBr", "ωB97M-V": 26.2, "PW6B95-D3(BJ)": 31.0, "PBE0-D3(BJ)": 22.8, "r²SCAN-D4": 14.6}, {"member": "MoO2Br2 + CH3OH → MoO2(CH3O)Br + HBr", "ωB97M-V": 32.1, "PW6B95-D3(BJ)": 36.8, "PBE0-D3(BJ)": 29.2, "r²SCAN-D4": 20.5}, {"member": "MoO2Br2 + CH3SH → MoO2(CH3S)Br + HBr", "ωB97M-V": 61.3, "PW6B95-D3(BJ)": 55.3, "PBE0-D3(BJ)": 43.9, "r²SCAN-D4": 44.6}, {"member": "MoO2Br2 + Ga(CH3)3 → MoO2(CH3)Br + Ga(CH3)2Br", "note": "Its own record has doubts.", "ωB97M-V": 2.1, "PW6B95-D3(BJ)": -4.7, "PBE0-D3(BJ)": -2.5, "r²SCAN-D4": -8.0}, {"member": "MoO2Br2 + GeH4 → MoH(O)2Br + GeH3Br", "ωB97M-V": 119.2, "PW6B95-D3(BJ)": 113.7, "PBE0-D3(BJ)": 110.6, "r²SCAN-D4": 119.9}, {"member": "MoO2Br2 + H2O2 → MoO2(OOH)Br + HBr", "ωB97M-V": 40.4, "PW6B95-D3(BJ)": 44.2, "PBE0-D3(BJ)": 38.8, "r²SCAN-D4": 20.8}, {"member": "MoO2Br2 + HCOOH → MoO2(HCOO)Br + HBr", "ωB97M-V": 34.2, "PW6B95-D3(BJ)": 39.5, "PBE0-D3(BJ)": 35.0, "r²SCAN-D4": 28.9}, {"member": "MoO2Br2 + HCl → MoO2BrCl + HBr", "ωB97M-V": 57.3, "PW6B95-D3(BJ)": 54.7, "PBE0-D3(BJ)": 45.0, "r²SCAN-D4": 41.5}, {"member": "MoO2Br2 + HI → MoO2BrI + HBr", "ωB97M-V": 61.7, "PW6B95-D3(BJ)": 50.5, "PBE0-D3(BJ)": 41.8, "r²SCAN-D4": 44.0}, {"member": "MoO2Br2 + HN(CH3)2 → MoO2(N(CH3)2)Br + HBr", "ωB97M-V": 37.5, "PW6B95-D3(BJ)": 42.2, "PBE0-D3(BJ)": 25.9, "r²SCAN-D4": 21.7}, {"member": "MoO2Br2 + N2H4 → MoO2(NH2NH)Br + HBr", "ωB97M-V": 3.2, "PW6B95-D3(BJ)": 9.5, "PBE0-D3(BJ)": -4.3, "r²SCAN-D4": -4.8}, {"member": "MoO2Br2 + PH3 → MoO2(PH2)Br + HBr", "ωB97M-V": 121.6, "PW6B95-D3(BJ)": 114.9, "PBE0-D3(BJ)": 100.7, "r²SCAN-D4": 108.9}, {"member": "MoO2Br2 + Si2Cl6 → MoO2(SiCl3)Br + SiBrCl3", "note": "Its own record has doubts.", "ωB97M-V": 227.7, "PW6B95-D3(BJ)": 201.6, "PBE0-D3(BJ)": 216.0, "r²SCAN-D4": 228.6}, {"member": "MoO2Br2 + Si2H6 → MoH(O)2Br + SiH3SiH2Br", "ωB97M-V": 108.7, "PW6B95-D3(BJ)": 102.8, "PBE0-D3(BJ)": 98.6, "r²SCAN-D4": 108.6}, {"member": "MoO2Br2 + SiCl(CH3)3 → MoO2BrCl + SiBr(CH3)3", "ωB97M-V": 101.5, "PW6B95-D3(BJ)": 99.6, "PBE0-D3(BJ)": 99.8, "r²SCAN-D4": 108.0}, {"member": "MoO2Br2 + SiCl4 → MoO2BrCl + SiBrCl3", "ωB97M-V": 127.1, "PW6B95-D3(BJ)": 119.9, "PBE0-D3(BJ)": 118.9, "r²SCAN-D4": 129.2}, {"member": "MoO2Br2 + SiH(CH3)3 → MoH(O)2Br + SiBr(CH3)3", "ωB97M-V": 76.5, "PW6B95-D3(BJ)": 74.1, "PBE0-D3(BJ)": 69.1, "r²SCAN-D4": 79.2}, {"member": "MoO2Br2 + SiH2Cl2 → MoH(O)2Br + SiHBrCl2", "ωB97M-V": 106.9, "PW6B95-D3(BJ)": 98.6, "PBE0-D3(BJ)": 93.1, "r²SCAN-D4": 100.6}, {"member": "MoO2Br2 + SiH2Cl2 → MoO2(SiHCl2)Br + HBr", "note": "Its own record has doubts.", "ωB97M-V": 167.3, "PW6B95-D3(BJ)": 159.3, "PBE0-D3(BJ)": 147.5, "r²SCAN-D4": 158.1}, {"member": "MoO2Br2 + SiH2Cl2 → MoO2BrCl + SiH2BrCl", "ωB97M-V": 102.9, "PW6B95-D3(BJ)": 98.1, "PBE0-D3(BJ)": 96.0, "r²SCAN-D4": 103.9}, {"member": "MoO2Br2 + SiH2I2 → MoO2BrI + SiH2BrI", "ωB97M-V": 95.7, "PW6B95-D3(BJ)": 83.1, "PBE0-D3(BJ)": 82.7, "r²SCAN-D4": 96.1}, {"member": "MoO2Br2 + SiH3N(CH3)2 → MoO2(N(CH3)2)Br + SiH3Br", "ωB97M-V": 23.3, "PW6B95-D3(BJ)": 23.3, "PBE0-D3(BJ)": 20.8, "r²SCAN-D4": 26.7}, {"member": "MoO2Br2 + SiH4 → MoO2(SiH3)Br + HBr", "note": "Its own record has doubts.", "ωB97M-V": 163.8, "PW6B95-D3(BJ)": 157.1, "PBE0-D3(BJ)": 144.6, "r²SCAN-D4": 154.3}, {"member": "MoO2Br2 + SiHCl3 → MoO2(SiCl3)Br + HBr", "note": "Its own record has doubts.", "ωB97M-V": 175.1, "PW6B95-D3(BJ)": 166.3, "PBE0-D3(BJ)": 155.0, "r²SCAN-D4": 165.4}, {"member": "MoO2Br2 + TiCl4 → MoO2BrCl + TiBrCl3", "note": "Its own record has doubts.", "ωB97M-V": 27.3, "PW6B95-D3(BJ)": 19.1, "PBE0-D3(BJ)": 25.0, "r²SCAN-D4": 30.6}, {"member": "MoO2Br2 + Zn(C2H5)2 → MoO2(C2H5)Br + Zn(C2H5)Br", "ωB97M-V": 3.9, "PW6B95-D3(BJ)": -5.1, "PBE0-D3(BJ)": 0.4, "r²SCAN-D4": -2.4}], "agreement": {"margin": 4.0, "all methods": {"on_each_member's_sign": {"agree": 30, "disagree": 1, "too_close_to_tell": 3}, "on_each_pair's_order": {"agree": 502, "disagree": 21, "too_close_to_tell": 38}}, "PW6B95-D3(BJ) against ωB97M-V": {"on_each_member's_sign": {"agree": 31, "disagree": 0, "too_close_to_tell": 3}, "on_each_pair's_order": {"agree": 527, "disagree": 2, "too_close_to_tell": 32}, "mean_difference": -3.74, "mean_absolute_difference_as_percent_of_the_mean_size": 9.2, "mean_absolute_difference_in_changes_between_members_as_percent_of_their_mean_size": 10.8}, "PBE0-D3(BJ) against ωB97M-V": {"on_each_member's_sign": {"agree": 30, "disagree": 0, "too_close_to_tell": 4}, "on_each_pair's_order": {"agree": 513, "disagree": 2, "too_close_to_tell": 46}, "mean_difference": -8.44, "mean_absolute_difference_as_percent_of_the_mean_size": 12.4, "mean_absolute_difference_in_changes_between_members_as_percent_of_their_mean_size": 10.3}, "r²SCAN-D4 against ωB97M-V": {"on_each_member's_sign": {"agree": 30, "disagree": 0, "too_close_to_tell": 4}, "on_each_pair's_order": {"agree": 508, "disagree": 12, "too_close_to_tell": 41}, "mean_difference": -6.24, "mean_absolute_difference_as_percent_of_the_mean_size": 11.8, "mean_absolute_difference_in_changes_between_members_as_percent_of_their_mean_size": 12.2}}}]}